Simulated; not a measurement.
{"material": "Fm-3m Ar(100) on Cmcm AgCuS(010)", "family": "junctions of semiconductors and insulators", "design": {"substrate": "AgCuS", "film": "Ar", "fit": 1}, "method": "One abrupt interface between two stoichiometric slabs in vacuum, at 0 K, with the film strained to the substrate. Indices are on the axes of each space group's standard setting. Each crystal was relaxed beforehand in r²SCAN+rVV10 in VASP. The learned potential PET-MAD ranked its faces and endings, and with D3 chose the arrangement, and but for magnetic metals and some other magnets set the film's thinning and inner displacements and each slab's far face, which DFT holds as they are. r²SCAN+rVV10 in our DFT code (PAW, 480 eV, dipole correction) relaxed up to 6 Å on each side of the interface, and the same atoms of each slab alone, for up to three pairs of endings. The values are those of the pair with the highest work of separation less the cost of its two cuts, which is the potential's less what the bare slabs gain in DFT. Band edges are those of the unstrained bulk crystals in HSE06, plus any spin–orbit shift from r²SCAN in VASP, lined up by the atoms' potentials in each slab's middle, and followed to the interface along any field there.", "check_against_measurements": {"summary": "The valence offsets were compared with published measurements on 103 pairs, whatever face was measured, and the conduction offsets on 40, many of them derived from measured gaps. They were 0.91 and 0.93 eV off (root mean square). Half of the valence offsets were within 0.38 eV, but 19 missed by over 1 eV, and the worst by 3.9 eV. Sorted afterwards, those with a face that is said to be made neutral by a partly filled plane, or with a warning of a field, did no better than predicting no change, and those with a gap of over 6 eV were about 1.2 eV off. The work and the dipole are unchecked. About a fifth of the library was added after this comparison: most of its magnets, ordered alloys and semimetals, every crystal of over 24 atoms, and those with Pr, Nd or a noble gas.", "properties": {"valence offset": {"bar": "missed, with a mean error in a change of 0.92 eV, against a bar of 0.35 and 1.76 for predicting no change", "least_change_taken_as_resolved": "0.95 eV"}, "conduction offset": {"bar": "missed, with a mean error in a change of 0.70 eV, against a bar of 0.35 and 1.42 for predicting no change", "least_change_taken_as_resolved": "0.95 eV"}}}, "known_limit": "Our DFT code often warns that a k-mesh, which is shifted off Γ, lacks the crystal's symmetry. For 107 bulk crystals with that warning, the HSE06 gaps were within 0.1 eV of VASP's. Its effect on the slabs is untested.", "warnings": ["Nothing tests how far the two crystals would react in time, or whether this interface could be grown. Other faces, endings or oxygen contents can give very different values."], "caution": "Some of these results are doubtful; see the notes after them.", "substrate": {"formula": "AgCuS", "space_group": "Cmcm", "lattice_lengths_A": [3.934, 6.718, 8.112], "face": "(010)", "cells_in_the_ending": 1, "outer_planes_before_relaxing": "S, Ag₂Cu at 1.3 Å, Cu at 1.6 Å, S at 2.7 Å", "on_the_relaxed_bare_face": "each element's outermost atom lies at a depth of 0.0 Å for S, 1.0 Å for Cu and 1.3 Å for Ag", "hse06_gap_eV": 1.13, "r2scan_rvv10_gap_without_spin_orbit_coupling_eV": 0.47, "spin_orbit_coupling_included": true, "bare_ionisation_energy_eV": 5.85, "bare_electron_affinity_eV": 4.72}, "film": {"formula": "Ar", "space_group": "Fm-3m", "lattice_lengths_A": [5.176, 5.176, 5.176], "face": "(100)", "cells_in_the_ending": 1, "outer_planes_before_relaxing": "Ar, Ar at 2.6 Å", "note": "The lattice lengths are the unstrained crystal's, and the bare levels the strained film's.", "hse06_gap_eV": 10.41, "r2scan_rvv10_gap_without_spin_orbit_coupling_eV": 9.53, "spin_orbit_coupling_included": false, "bare_ionisation_energy_eV": 10.89, "bare_electron_affinity_eV": 0.48}, "fit": "5 cells of Ar(100) on 2 of AgCuS(010), with [031] along [100], in 63.8 Å² and 119 atoms; the film is strained by −0.9% and −3.9% in the plane and +3.8% along its normal", "values": {"valence_offset_eV": -5.34, "conduction_offset_eV": 3.94, "work_of_separation_J_per_m2": 0.17, "shortest_distance_across_A": 3.41, "interface_dipole_eV": -0.3, "alignment": "straddling (type I), with the lower conduction edge in AgCuS and the higher valence edge in AgCuS"}, "standard_errors": {}, "definitions": {"valence_offset_eV": "The film's valence edge less the substrate's.", "conduction_offset_eV": "The film's conduction edge less the substrate's.", "work_of_separation_J_per_m2": "The energy to part the interface into two relaxed slabs, with the film still strained.", "shortest_distance_across_A": "The shortest distance between an atom of the substrate and one of the film.", "interface_dipole_eV": "How far joining raises the film's levels against the substrate's, from where a common vacuum level puts them."}, "search": ["the learned potential PET-MAD, with D3's dispersion, relaxed 32 placings, and has a work of separation of 0.15 J/m² for this one", "AgCuS ends, before relaxing and in one cell of its face, in S, Ag₂Cu at 1.3 Å, Cu at 1.6 Å, S at 2.7 Å"], "other_endings": [], "bonding": "shortest distance across 3.41 Å (Ar–Ag, the film's atom first); contacts within 1.17 times their covalent radii and 0.7 Å of both atoms' shortest: none", "structure": {"cell_A": [[7.868, 0.0, 0.0], [0.0, 8.112, 0.0], [0.0, 0.0, 56.0]], "symbols": "S Cu Ag Ag Cu S S Cu Ag Ag Cu S S Cu Ag Ag Cu S S Cu Ag Ag Cu S S Cu Ag Ag Cu S S Cu Ag Ag Cu S S Cu Ag Ag Cu S S Cu Ag Ag Cu S S Cu Ag Ag Cu S S Cu Ag Ag Cu S S Cu Ag Ag Cu S S Cu Ag Ag Cu S S Cu Ag Ag Cu S S Cu Ag Ag Cu S Ar Ar Ar Ar Ar Ar Ar Ar Ar Ar Ar Ar Ar Ar Ar Ar Ar Ar Ar Ar Ar Ar Ar Ar Ar Ar Ar Ar Ar Ar Ar Ar Ar Ar Ar", "substrate_atoms": 84, "positions_from_the_learned_potential_A": [[0.01, 6.08, 6.73], [1.98, 6.08, 7.79], [0.01, 4.11, 8.15], [0.01, 8.04, 8.16], [1.97, 2.01, 8.68], [3.94, 2.03, 9.44], [1.97, 6.08, 10.13], [3.94, 6.08, 11.21], [1.97, 4.08, 11.54], [1.97, 8.08, 11.55], [3.93, 2.02, 11.76], [1.97, 2.03, 12.85], [3.93, 6.08, 13.49], [1.97, 6.08, 14.58], [0.0, 4.06, 14.85], [0.0, 0.0, 14.85], [1.97, 2.03, 15.13], [0.0, 2.03, 16.21], [1.97, 6.08, 16.85], [0.0, 6.08, 17.94], [1.97, 4.06, 18.21], [1.97, 0.0, 18.21], [0.0, 2.03, 18.49], [1.97, 2.03, 19.57], [0.0, 6.08, 20.21], [1.97, 6.08, 21.29], [0.0, 4.06, 21.57], [0.0, 0.0, 21.57], [1.97, 2.03, 21.85], [0.0, 2.03, 22.93], [1.97, 6.08, 23.57], [7.86, 5.97, 24.73], [1.96, 3.96, 24.84], [1.97, 7.98, 25.08], [0.01, 1.96, 25.21], [1.97, 1.94, 26.29], [7.65, 5.91, 27.04], [1.95, 5.74, 27.04], [0.26, 3.88, 28.37], [7.68, 8.06, 28.16], [1.96, 1.77, 28.65], [7.86, 1.84, 29.68], [3.95, 6.08, 6.73], [5.91, 6.08, 7.79], [3.95, 4.11, 8.15], [3.94, 8.04, 8.16], [5.91, 2.01, 8.68], [0.0, 2.03, 9.44], [5.91, 6.08, 10.13], [0.01, 6.08, 11.21], [5.91, 4.08, 11.54], [5.9, 8.08, 11.55], [7.87, 2.02, 11.76], [5.9, 2.03, 12.85], [7.87, 6.08, 13.49], [5.9, 6.08, 14.58], [3.93, 4.06, 14.85], [3.93, 0.0, 14.85], [5.9, 2.03, 15.13], [3.93, 2.03, 16.21], [5.9, 6.08, 16.85], [3.93, 6.08, 17.94], [5.9, 4.06, 18.21], [5.9, 0.0, 18.21], [3.93, 2.03, 18.49], [5.9, 2.03, 19.57], [3.93, 6.08, 20.21], [5.9, 6.08, 21.29], [3.93, 4.06, 21.57], [3.93, 0.0, 21.57], [5.9, 2.03, 21.85], [3.93, 2.03, 22.93], [5.9, 6.08, 23.57], [3.94, 5.96, 24.72], [5.89, 3.76, 24.25], [5.88, 8.03, 25.15], [3.93, 1.97, 25.22], [5.91, 2.15, 26.28], [4.13, 5.91, 27.04], [5.89, 4.39, 26.9], [3.64, 3.88, 28.37], [4.11, 8.07, 28.12], [5.9, 2.08, 28.64], [3.93, 1.83, 29.66], [6.97, 0.82, 49.27], [6.22, 6.52, 46.49], [7.01, 0.85, 43.64], [6.23, 6.53, 40.95], [7.01, 0.85, 38.26], [7.11, 6.21, 35.08], [5.95, 0.37, 32.67], [0.68, 5.69, 49.27], [7.79, 3.28, 46.49], [0.72, 5.72, 43.64], [7.8, 3.29, 40.95], [0.72, 5.72, 38.26], [0.1, 2.76, 35.37], [0.26, 6.16, 31.18], [3.83, 7.31, 49.27], [3.07, 4.9, 46.49], [3.87, 7.34, 43.64], [3.08, 4.91, 40.95], [3.87, 7.34, 38.26], [3.59, 5.36, 35.18], [3.8, 6.23, 31.1], [5.4, 4.07, 49.27], [4.64, 1.66, 46.49], [5.44, 4.1, 43.64], [4.65, 1.67, 40.95], [5.44, 4.1, 38.26], [4.5, 1.77, 35.58], [5.88, 3.83, 32.53], [2.25, 2.45, 49.27], [1.5, 0.03, 46.49], [2.29, 2.48, 43.64], [1.51, 0.04, 40.95], [2.29, 2.48, 38.26], [1.94, 0.08, 33.58], [2.09, 3.45, 32.52]], "relaxed_positions_A": [[0.01, 6.08, 6.73], [1.98, 6.08, 7.79], [0.01, 4.11, 8.15], [0.01, 8.04, 8.16], [1.97, 2.01, 8.68], [3.94, 2.03, 9.44], [1.97, 6.08, 10.13], [3.94, 6.08, 11.21], [1.97, 4.08, 11.54], [1.97, 8.08, 11.55], [3.93, 2.02, 11.76], [1.97, 2.03, 12.85], [3.93, 6.08, 13.49], [1.97, 6.08, 14.58], [0.0, 4.06, 14.85], [0.0, 0.0, 14.85], [1.97, 2.03, 15.13], [0.0, 2.03, 16.21], [1.97, 6.08, 16.85], [0.0, 6.08, 17.94], [1.97, 4.06, 18.21], [1.97, 0.0, 18.21], [0.0, 2.03, 18.49], [1.97, 2.03, 19.57], [0.0, 6.08, 20.21], [1.97, 6.08, 21.29], [0.0, 4.06, 21.57], [0.0, 0.0, 21.57], [1.97, 2.03, 21.85], [0.0, 2.03, 22.93], [1.97, 6.08, 23.57], [7.87, 5.98, 24.74], [1.97, 3.96, 24.84], [1.97, 8.0, 25.06], [0.01, 1.97, 25.23], [1.97, 1.96, 26.3], [7.67, 5.9, 27.02], [1.96, 5.74, 27.09], [0.28, 3.89, 28.4], [7.65, 8.04, 28.14], [1.97, 1.76, 28.68], [7.86, 1.82, 29.66], [3.95, 6.08, 6.73], [5.91, 6.08, 7.79], [3.95, 4.11, 8.15], [3.94, 8.04, 8.16], [5.91, 2.01, 8.68], [0.0, 2.03, 9.44], [5.91, 6.08, 10.13], [0.01, 6.08, 11.21], [5.91, 4.08, 11.54], [5.9, 8.08, 11.55], [7.87, 2.02, 11.76], [5.9, 2.03, 12.85], [7.87, 6.08, 13.49], [5.9, 6.08, 14.58], [3.93, 4.06, 14.85], [3.93, 0.0, 14.85], [5.9, 2.03, 15.13], [3.93, 2.03, 16.21], [5.9, 6.08, 16.85], [3.93, 6.08, 17.94], [5.9, 4.06, 18.21], [5.9, 0.0, 18.21], [3.93, 2.03, 18.49], [5.9, 2.03, 19.57], [3.93, 6.08, 20.21], [5.9, 6.08, 21.29], [3.93, 4.06, 21.57], [3.93, 0.0, 21.57], [5.9, 2.03, 21.85], [3.93, 2.03, 22.93], [5.9, 6.08, 23.57], [3.94, 5.98, 24.73], [5.9, 3.75, 24.24], [5.89, 8.01, 25.18], [3.93, 1.97, 25.24], [5.9, 2.16, 26.27], [4.12, 5.89, 27.02], [5.9, 4.38, 26.91], [3.65, 3.89, 28.4], [4.16, 8.05, 28.13], [5.9, 2.08, 28.66], [3.94, 1.82, 29.65], [7.09, 0.76, 49.14], [6.33, 6.46, 46.37], [7.13, 0.79, 43.52], [6.34, 6.47, 40.83], [7.13, 0.79, 38.14], [7.08, 6.26, 35.09], [5.95, 0.35, 32.58], [0.8, 5.63, 49.14], [7.91, 3.22, 46.37], [0.83, 5.66, 43.52], [7.91, 3.23, 40.83], [0.83, 5.66, 38.14], [0.14, 2.77, 35.35], [0.19, 6.14, 30.98], [3.94, 7.25, 49.14], [3.18, 4.84, 46.37], [3.98, 7.28, 43.52], [3.19, 4.85, 40.83], [3.98, 7.28, 38.14], [3.49, 5.31, 35.18], [3.8, 6.19, 30.97], [5.52, 4.01, 49.14], [4.76, 1.6, 46.37], [5.55, 4.04, 43.52], [4.77, 1.61, 40.83], [5.55, 4.04, 38.14], [4.5, 1.75, 35.46], [5.87, 3.82, 32.53], [2.37, 2.39, 49.14], [1.61, -0.03, 46.37], [2.41, 2.42, 43.52], [1.62, -0.02, 40.83], [2.41, 2.42, 38.14], [1.93, 0.06, 33.46], [2.06, 3.46, 32.43]], "largest_force_eV_per_A": 0.026}, "notes_on_the_results": {"warnings": ["The joined cell has rearranged, moving an atom of Cu in AgCuS by 2.0 Å and an atom of Ar in Ar by 2.1 Å, and another search could end elsewhere.", "Alone, the slab of AgCuS has rearranged, moving an atom of Cu by 2.0 Å, much as in the joined cell. Its bare levels are that slab's, and the work is measured against it.", "Alone, the slab of Ar has rearranged, moving an atom of Ar by 1.8 Å. Its bare levels are that slab's, and the work is measured against it."]}, "run_times": ["structure search with the learned potential PET-MAD and D3 (119 atoms): 256 s on 16 vCPUs (AMD EPYC).", "r²SCAN+rVV10 potentials and edges of a bulk crystal in our DFT code, 2 runs (1 to 6 atoms): 9 s each on 16 vCPUs (AMD EPYC, Intel Xeon).", "HSE06 band edges of a bulk crystal in our DFT code, 2 runs (1 to 6 atoms): 5 to 13 s each on 16 vCPUs (AMD EPYC).", "r²SCAN+rVV10 relaxation of a slab in our DFT code, 3 runs (35 to 119 atoms): 39 to 397 s each on 16 vCPUs (Intel Xeon).", "r²SCAN+rVV10 single point of a slab in our DFT code, 3 runs (35 to 119 atoms): 19 to 172 s each on 16 vCPUs (AMD EPYC)."]}